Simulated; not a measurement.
{"property": "cleavage with guests", "host": "Rh", "host_structure": "fcc", "plane": "(1 1 1)", "guest": "H between sites", "coverage": "4.0 per nm², which is 1 in 4 of the plane's own cells", "series": ["The cleavage of fcc Rh on (1 1 1), with guests between sites, 1 in 4 cells", "The cleavage of fcc Rh on (1 1 1), with H between sites"], "definition": "The guests lie in an ordered sheet at the cut. The work of separation is the energy to part the crystal at a cut, per unit area, and so is the sum of the two new faces' energies. The rigid one moves the two sides apart with no atom relaxed, and the traction is its slope with the opening. The relaxed work's change for each guest is the guest's energy on the new face less that in the crystal, which is the segregation energy in Rice and Wang's theory of embrittlement. A negative one weakens the crystal. The number of guests is fixed, as in a fast fracture, and every cell is neutral. The relaxed work takes them from their lowest form in the crystal to their lowest on a face, and the rigid one parts the crystal as it has relaxed around them. The rigid values are those of one cut. The cut one layer further along, or one that leaves the guests on the other half, can be weaker. Other defects of the same atoms in the crystal, such as a guest on a host atom's site, with that atom pushed out, weren't searched, and may be lower. The z axis is the plane's normal, so a slab's upper face is (1 1 1).", "method": "r²SCAN in VASP 6.6.1 (a patched build), on 28 sites that are 15.4 Å thick, in a cell of 5.37 × 5.37 Å at 60°, with about 12.5 Å of vacuum once they're apart. The learned potential PET-MAD ranked the plane's cuts, of which r²SCAN's lowest was taken, and searched the clean faces for a reconstruction in this cell. It then relaxed the guest from a grid over the faces and from just under them, and from the crystal's empty spheres near the cut, in 136 relaxations. r²SCAN relaxed the lowest forms, and every value and structure here is DFT's. In the crystal the plane's lattice and the cell's lean were held, and its height relaxed on the coarser mesh, so the traction at no opening isn't quite zero. The guest was given no moment of its own in its relaxations. In the guest's relaxations, the host's own atoms were given moments only on a face whose clean form has some. Proposed forms in which a layer peels off, or a whole dense plane of a clean face slides onto other sites, were left out, since in a metastable crystal they begin another phase. The slab's middle, with 4 of its atoms, was held as in the crystal. The rest was relaxed on 25 k-points, and the energy is on 75 k-points, with Methfessel–Paxton smearing of 0.16 eV and, where its faces differ, a dipole correction. A relaxation had that only if the slab has a gap and its two vacuum levels differ by over 1 eV. The closed cell has the same points in the plane, and its cut was opened by lengthening its third vector, with fewer points along that as it opens, which can move the curve's tail by up to 3% of the work. All values are from plane waves to 600 eV and the PAW datasets Rh_sv_GW and H_GW. Stresses were corrected for the basis's Pulay stress. Moments, parallel on each face, were tried on any d elements among the atoms that lose bonds. A magnetic state is given if it's over 4 meV lower, so where moments are just setting in, a traction can be too high by a few per cent of the peak. PBEsol, RPBE and r²SCAN+rVV10 repeated the key energies, and the traction at r²SCAN's peak, as single points on its structures, strained to their own lattices, but for r²SCAN+rVV10, which is on r²SCAN's. The other functionals had the starting moments of r²SCAN's magnetic states, and tried no others. Bader's charges are from critic2. Neighbours are listed out to 3.28 Å, or to 1.22 times the nearest one's distance if that is more, and gaps are those on the k-mesh. There is no spin–orbit coupling, zero-point motion or temperature.", "known_errors": "On the cases calculated so far, the main method passed its check against published measurements, most of them taken from abstracts or at second hand: against hydrogen's measured heats of adsorption on metals, less those of solution, the sign was right in 16 of 16. The size was off by 27% (0.19 eV) at the median of 16, and typically 1.3 times the measured one, and the order was right in 96% of the pairs whose measurements differ by over 30%. In a few tests, a finer k-mesh, a thicker slab or single points in a second code, our DFT code, moved a guest's change in the relaxed work by about 0.01 eV, or under 1% of its cell's work. A harder search of 9 random cases moved none by over 0.01 eV. Those forms are included, but a face, or a guest on a site, may have a lower one too. The changes in the rigid work and the traction depend far more on the guest's form, and on how it lies to the cut: with N in AlN, two equally low forms give the first as 0.0 and −1.0 eV. ", "doubts": ["Some of these results are doubtful; see the notes after them."], "change_in_the_relaxed_work_eV_per_guest": {"r2SCAN": -0.86, "PBEsol": -0.8, "RPBE": -0.75, "r2SCAN+rVV10": -0.87}, "agreement_on_that_change": "The methods agree on the sign. They span 0.12 eV, or 15% of their mean size.", "change_in_the_relaxed_work_percent": {"r2SCAN": -12.1, "PBEsol": -10.5, "RPBE": -12.8, "r2SCAN+rVV10": -10.5}, "change_in_the_rigid_work_eV_per_guest": {"r2SCAN": -0.74, "PBEsol": -0.7, "RPBE": -0.63, "r2SCAN+rVV10": -0.74}, "change_in_the_peak_traction_percent": {"r2SCAN": -8.3, "PBEsol": -7.3, "RPBE": -7.2, "r2SCAN+rVV10": -7.8}, "agreement_on_the_traction's_change": "The methods agree on the sign. They span 1.1 percentage points, or 14% of their mean size.", "relaxed_work_of_separation_J_per_m2": {"with_guests": {"r2SCAN": 3.99, "PBEsol": 4.39, "RPBE": 3.19, "r2SCAN+rVV10": 4.76}, "clean": {"r2SCAN": 4.54, "PBEsol": 4.91, "RPBE": 3.65, "r2SCAN+rVV10": 5.32}}, "peak_traction_GPa": {"with_guests": {"r2SCAN": 31.7, "PBEsol": 35.1, "RPBE": 27.7, "r2SCAN+rVV10": 34.2}, "clean": {"r2SCAN": 34.5, "PBEsol": 37.8, "RPBE": 29.8, "r2SCAN+rVV10": 37.1}}, "cut": {"bonds_broken_in_the_cell": "12 Rh–Rh of 2.69 Å", "outermost_atoms": "4 Rh on both faces", "gap_between_its_atomic_planes_ang": 2.19}, "perfect_crystal_r2SCAN": {"space_group": "Fm-3m (225)", "conventional_cell_to_which_the_indices_refer": {"a_ang": 3.8}, "atoms": [{"element": "Rh", "neighbours_ang": "12 Rh at 2.687", "bader_charge_e": 0.0}]}, "guest_in_the_crystal_r2SCAN": {"distance_from_the_cut's_middle_ang": 0.0, "neighbours_ang": "6 Rh at 1.938", "bader_charge_e": -0.08, "expansion_along_the_normal_on_the_coarser_mesh_ang": 0.09, "that_on_the_finer_mesh_estimated_from_its_remaining_stress_ang": 0.05, "starts_on_the_coarser_mesh": [{"start": "one of the search's", "ended": "as the one given"}, {"start": "one of the search's", "energy_eV": 0.26, "distance_from_the_cut's_middle_ang": 0.46, "neighbours_ang": "1 Rh at 1.716, 3 Rh at 1.744, 6 Rh at 3.126, 3 Rh at 3.166, 3 Rh at 3.258"}, {"start": "a shake of the best", "energy_eV": 0.0}], "structure": {"cell_ang": [[5.374, 0.0, 0.0], [2.687, 4.654, 0.0], [-2.687, -1.551, 15.446]], "atoms_ang": ["Rh 1.340 0.794 1.127", "Rh 2.682 1.569 3.331", "Rh 4.027 2.346 5.530", "Rh 5.371 3.122 7.729", "Rh 6.715 3.897 9.927", "Rh 8.060 4.674 12.127", "Rh 9.402 5.449 14.330", "Rh 2.704 3.110 1.135", "Rh 4.027 3.900 3.331", "Rh 5.371 4.673 5.529", "Rh 6.715 5.449 7.729", "Rh 8.058 6.224 9.928", "Rh 9.402 6.998 12.127", "Rh 10.725 7.788 14.322", "Rh 4.027 0.818 1.135", "Rh 5.373 1.569 3.331", "Rh 6.715 2.346 5.529", "Rh 8.058 3.122 7.729", "Rh 9.402 3.897 9.928", "Rh 10.743 4.674 12.127", "Rh 12.089 5.425 14.322", "Rh 5.351 3.110 1.135", "Rh 6.715 3.897 3.339", "Rh 8.058 4.673 5.529", "Rh 9.402 5.449 7.729", "Rh 10.745 6.224 9.928", "Rh 12.089 7.000 12.118", "Rh 13.453 7.788 14.322", "H 1.340 -2.308 15.452"]}}, "guest_on_a_face_r2SCAN": {"face": "upper", "height_over_the_host's_outermost_atom_ang": 0.96, "neighbours_ang": "3 Rh at 1.841, 3 Rh at 3.254", "bader_charge_e": -0.19, "work_function_eV": {"upper_face": 5.2, "lower_face": 5.13}, "starts_on_the_coarser_mesh": [{"start": "one of the search's", "ended": "as the one given"}, {"start": "one of the search's", "energy_eV": 0.03, "face": "upper", "height_over_the_host's_outermost_atom_ang": 0.94, "neighbours_ang": "3 Rh at 1.834, 1 Rh at 3.111, 3 Rh at 3.255"}, {"start": "a shake of the best", "energy_eV": 0.0}], "structure": {"cell_ang": [[5.374, 0.0, 0.0], [2.687, 4.654, 0.0], [0.0, 0.0, 25.7]], "atoms_ang": ["Rh 1.342 0.773 6.299", "Rh 2.688 1.550 8.437", "Rh 4.031 2.326 10.619", "Rh 5.375 3.102 12.832", "Rh 6.718 3.877 15.042", "Rh 8.062 4.653 17.211", "Rh 9.387 5.418 19.385", "Rh 2.688 3.104 6.299", "Rh 4.032 3.877 8.444", "Rh 5.375 4.654 10.619", "Rh 6.719 5.429 12.832", "Rh 8.062 6.206 15.042", "Rh 9.405 6.981 17.215", "Rh 10.750 7.778 19.385", "Rh 4.034 0.773 6.299", "Rh 5.375 1.550 8.444", "Rh 6.720 2.326 10.619", "Rh 8.062 3.102 12.832", "Rh 9.407 3.877 15.042", "Rh 10.750 4.652 17.215", "Rh 12.112 5.418 19.385", "Rh 5.375 3.102 6.303", "Rh 6.719 3.877 8.444", "Rh 8.062 4.653 10.619", "Rh 9.406 5.429 12.832", "Rh 10.750 6.204 15.044", "Rh 12.094 6.981 17.215", "Rh 13.437 7.756 19.362", "H 2.688 1.550 20.340"]}}, "clean_slab_r2SCAN": {"work_function_eV": 5.12, "largest_move_from_the_crystal's_sites_ang": 0.05}, "rigid_opening_with_guests_r2SCAN": {"columns": ["opening_ang", "energy_J_per_m2", "traction_GPa", "largest_moment_muB"], "rows": ["0 | 0.0 | 1.44 | –", "0.25 | 0.424 | 27.3 | –", "0.45 | 1.03 | 31.7 | –", "0.65 | 1.649 | 29.6 | –", "0.9 | 2.322 | 24.1 | –", "1.4 | 3.235 | 13.1 | –", "2.2 | 3.852 | 4.07 | 0.48", "apart | 4.12 | – | 0.46"]}, "rigid_opening_clean_r2SCAN": {"columns": ["opening_ang", "energy_J_per_m2", "traction_GPa"], "rows": ["0 | 0.0 | 0.17", "0.25 | 0.437 | 29.2", "0.45 | 1.093 | 34.5", "0.65 | 1.77 | 32.6", "0.9 | 2.513 | 26.8", "1.4 | 3.545 | 15.1", "2.2 | 4.276 | 4.88", "apart | 4.594 | –"]}, "notes_on_the_results": {"doubts": ["From either of two starts, a single point for PBEsol's value kept under half the moments of the state that it repeats, so it may be another magnetic state's.", "From either of two starts, a single point for RPBE's value kept under half the moments of the state that it repeats, so it may be another magnetic state's.", "r²SCAN gave the host's atoms at the faces moments of up to 0.46 μB, though the crystal isn't a magnet. It tends to overstate metals' magnetism."]}, "run_times": ["r²SCAN relaxation of the crystal, in VASP (1 atoms): 168 s on 16 vCPUs (AMD EPYC).", "a search of cuts and their faces on the learned potential PET-MAD (7 atoms): 60 s on 16 vCPUs (Intel Xeon).", "r²SCAN relaxation of a slab, in VASP (7 atoms): 399 s on 16 vCPUs (AMD EPYC).", "r²SCAN trial of moments, in VASP (7 atoms): 632 s on 16 vCPUs (AMD EPYC).", "r²SCAN relaxation of a slab, from a shake, in VASP (7 atoms): 745 s on 16 vCPUs (AMD EPYC).", "a search of faces in a wider cell on the learned potential PET-MAD (28 atoms): 215 s on 16 vCPUs (AMD EPYC).", "r²SCAN relaxation of a slab, in VASP, 3 runs (28 to 29 atoms): 482 to 1,444 s each on 32 vCPUs (AMD EPYC).", "r²SCAN trial of moments, in VASP (28 atoms): 1,344 s on 32 vCPUs (AMD EPYC).", "r²SCAN relaxation of a slab, from a shake, in VASP, 2 runs (28 to 29 atoms): 4,428 to 6,677 s each on 32 vCPUs (AMD EPYC).", "a search of a guest's sites on the learned potential PET-MAD (28 atoms): 31 s on 16 vCPUs (AMD EPYC).", "r²SCAN single point of the closed cell, in VASP, 3 runs (28 to 29 atoms): 384 to 1,130 s each on 32 vCPUs (AMD EPYC, Intel Xeon).", "r²SCAN single point of a slab, in VASP, 4 runs (28 to 29 atoms): 1,386 to 4,029 s each on 32 vCPUs (AMD EPYC, Intel Xeon).", "r²SCAN single point of a partly opened cut, in VASP, 12 runs (28 to 29 atoms): 842 to 6,565 s each on 32 vCPUs (AMD EPYC).", "PBEsol relaxation of the crystal, in VASP (1 atoms): 27 s on 16 vCPUs (AMD EPYC).", "PBEsol single point of the closed cell, in VASP, 2 runs (28 to 29 atoms): 501 to 532 s each on 32 vCPUs (AMD EPYC).", "PBEsol single point of a slab, in VASP, 5 runs (28 to 29 atoms): 475 to 2,044 s each on 32 vCPUs (AMD EPYC).", "PBEsol single point of a partly opened cut, in VASP, 2 runs (28 to 29 atoms): 564 to 641 s each on 32 vCPUs (AMD EPYC).", "RPBE relaxation of the crystal, in VASP (1 atoms): 35 s on 16 vCPUs (AMD EPYC).", "RPBE single point of the closed cell, in VASP, 2 runs (28 to 29 atoms): 401 to 715 s each on 32 vCPUs (AMD EPYC).", "RPBE single point of a slab, in VASP, 5 runs (28 to 29 atoms): 646 to 2,634 s each on 32 vCPUs (AMD EPYC, Intel Xeon).", "RPBE single point of a partly opened cut, in VASP, 2 runs (28 to 29 atoms): 758 to 1,053 s each on 32 vCPUs (AMD EPYC, Intel Xeon).", "r²SCAN+rVV10 single point of the closed cell, in VASP, 2 runs (28 to 29 atoms): 573 to 1,041 s each on 32 vCPUs (AMD EPYC).", "r²SCAN+rVV10 single point of a slab, in VASP, 4 runs (28 to 29 atoms): 882 to 3,254 s each on 32 vCPUs (AMD EPYC, Intel Xeon).", "r²SCAN+rVV10 single point of a partly opened cut, in VASP, 2 runs (28 to 29 atoms): 1,178 to 1,469 s each on 32 vCPUs (AMD EPYC).", "a search of a guest's sites under the faces on the learned potential PET-MAD (28 atoms): 34 s on 16 vCPUs (Intel Xeon).", "a search of a guest's sites in the crystal on the learned potential PET-MAD (28 atoms): 66 s on 16 vCPUs (Intel Xeon).", "r²SCAN relaxation of the crystal with its guest, in VASP, 2 runs (29 atoms): 570 to 1,469 s each on 32 vCPUs (AMD EPYC, Intel Xeon).", "r²SCAN relaxation of the crystal with its guest, from a shake, in VASP (29 atoms): 4,155 s on 32 vCPUs (AMD EPYC)."]}